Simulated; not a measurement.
{"property": "how strain changes a point defect's energies", "host": "bixbyite In2O3", "formula": "In2O3", "defect": "Se on a site of O", "symbol": "Se_O", "method": "Plane-wave PAW DFT, in a supercell of 160 sites with one k-point away from Γ, Gaussian smearing of 0.01 eV and no symmetry, at 0 K and without vibrations, dispersion or spin–orbit coupling. Each charge starts from its own lowest site, structure and spin, which a search of many sites, rebonded shapes and random moves had found in r²SCAN and HSE06, without strain. HSE06 relaxed the atoms to 0.005 eV/Å without strain, and to 0.01 at each strain of the series. DD-r²SCAN and r²SCAN each moved the atoms again, without strain. Each method has its own lattice and elastic constants, and its cutoff's middle is 510 eV in HSE06, 570 eV in DD-r²SCAN and 570 eV in r²SCAN. DD-r²SCAN is a dielectric-dependent global hybrid on r²SCAN, whose 23.2% of exact exchange is the inverse of r²SCAN's optical permittivity. Each relaxed cell was searched for lower electronic states. A strained one starts from the unstrained structure and magnetic order, so another form may come lower under strain. Dipoles come from the stress less the perfect supercell's, averaged over the defect's own symmetry. Charged formation energies have Kumagai and Oba's correction, with r²SCAN's static permittivity and its slope in the strain. Their dipoles take the band edge's own slope, in place of the program's estimated offset.", "known_error": "Against measurements, and as a share of their mean size, HSE06 missed the volumes of 12 dopants in Si, Ge, GaAs and diamond by 20% on average, the pressure shifts of 16 levels in Si, Ge, GaAs and InP by 19%, and the traceless dipoles of 6 defects in Si and diamond by 26%, with every clear sign right. Most of those levels' shifts are largely the band's own. No other host was checked, and so no oxide or nitride.", "definitions": "Strain and stress are positive in tension. The conventional cell's a lies along x and its b in the plane of x and y, and tensors are listed as xx, yy, zz, yz, xz and xy. The elastic dipole is minus the formation energy's slope in the strain, with the atoms' chemical potentials fixed. The relaxation volume is that energy's slope in the pressure, where 1 Å³ is 6.24 meV/GPa. It's the crystal's change of volume at a fixed number of sites. An atom's listed neighbours are only its nearest, and may leave out bonds that are over about a tenth longer. A charged defect's values depend on where its electrons go, and have the Fermi level tied to the valence band's top unless they name the conduction band. Where a strain splits either edge, dipoles and slopes take its mean, while the series takes the highest valence state and the lowest conduction one. Under biaxial strain the crystal is a film on the named plane with a free face, and under uniaxial stress a bar along the named direction with free sides, both by linear elasticity. Slopes are for the printed orientation under each equivalent plane or direction. The series takes at each sign the one that lowers the energy most, as if the defect could turn. Each charge is oriented and turned by itself, so the difference of two charges' printed slopes needn't be a level's. The values hold only for the printed form and its copies under the host's symmetry. Any form on an unlike site or along an unlike bond wasn't strained, though it can lie close in energy and have slopes of the other sign.", "notes": ["By the search it can also take the charge +4 and +6, at which it wasn't strained."], "host_crystal": {"space_group": "Ia-3", "a_b_c_Å": {"HSE06": [10.139, 10.139, 10.139], "DD-r²SCAN": [10.079, 10.079, 10.079], "r²SCAN": [10.157, 10.157, 10.157]}, "volume_per_atom_Å3": {"HSE06": 13.03, "DD-r²SCAN": 12.8, "r²SCAN": 13.1}, "bulk_modulus_GPa": {"HSE06": 171, "DD-r²SCAN": 186, "r²SCAN": 169}, "elastic_constants_in_HSE06_GPa": {"C11": 260, "C12": 127, "C44": 67}, "band_gap_eV": {"HSE06": 2.64, "DD-r²SCAN": 3.67, "r²SCAN": 1.67}, "gap_under_pressure_meV_per_GPa": {"HSE06": 37.1, "DD-r²SCAN": 35.6, "r²SCAN": 33.7}, "dipole_to_add_per_unit_charge_for_the_conduction_band_in_HSE06_eV": [6.3, 6.3, 6.3, 0.0, 0.0, 0.0]}, "states": [{"charge": 2, "net_spin_μB": 0, "structure_in_HSE06": {"point_group_within_0.1_Å": "1", "in_words": "One Se has 1 O at 1.81 Å and 1 In at 2.44 Å, and lies 0.95 Å from a site of O, which in the perfect crystal has 4 neighbours at a mean 2.18 Å. The host's other largest moves are In by 0.70 Å, O by 0.33 Å and In by 0.31 Å.", "nearest_atoms_Å": ["Se 0.00 0.00 0.00", "O 1.29 1.26 0.10", "In 0.34 0.42 -2.38", "In 0.15 -2.27 1.41"]}, "Bader_charges_and_volumes_in_HSE06": "Se -0.02 e and 21.8 Å³; the perfect host's In +1.97 e and 12.1 Å³; the perfect host's O -1.32 e and 13.6 Å³", "elastic_dipole_eV": {"HSE06": [16.4, 15.4, 27.2, 1.0, 1.9, -2.2], "DD-r²SCAN": [17.2, 16.2, 28.3, 1.0, 1.9, -2.3], "r²SCAN": [16.3, 15.3, 27.0, 0.7, 1.6, -2.1]}, "relaxation_volume_Å3": {"HSE06": 18.4, "DD-r²SCAN": 17.7, "r²SCAN": 18.5}, "relaxation_volume_with_the_Fermi_level_at_the_conduction_band_Å3": {"HSE06": 30.3, "DD-r²SCAN": 29.1, "r²SCAN": 29.3}, "slopes_of_the_formation_energy": {"meV_per_%_of_biaxial_strain": {"(0 0 1)": {"HSE06": -53, "DD-r²SCAN": -48, "r²SCAN": -47}, "(0 1 0)": {"HSE06": -286, "DD-r²SCAN": -291, "r²SCAN": -279}, "(1 0 0)": {"HSE06": -266, "DD-r²SCAN": -271, "r²SCAN": -260}}, "meV_per_%_of_strain_under_uniaxial_stress": {"[1 1 0]": {"HSE06": 11, "DD-r²SCAN": 13, "r²SCAN": 12}, "[1 -1 0]": {"HSE06": -46, "DD-r²SCAN": -47, "r²SCAN": -44}, "[1 0 -1]": {"HSE06": -72, "DD-r²SCAN": -75, "r²SCAN": -74}, "[1 0 1]": {"HSE06": -121, "DD-r²SCAN": -125, "r²SCAN": -116}, "[0 1 -1]": {"HSE06": -77, "DD-r²SCAN": -81, "r²SCAN": -79}, "[0 1 1]": {"HSE06": -103, "DD-r²SCAN": -106, "r²SCAN": -98}}}}, {"charge": 0, "net_spin_μB": 0, "structure_in_HSE06": {"point_group_within_0.1_Å": "1", "in_words": "One Se has 4 In at 2.41 to 2.56 Å and 1 O at 2.81 Å, and lies 0.30 Å from a site of O, which in the perfect crystal has 4 neighbours at a mean 2.18 Å. The host's other largest moves are In by 0.39 Å and In by 0.31 Å.", "nearest_atoms_Å": ["Se 0.00 0.00 0.00", "In -0.94 1.97 -1.03", "In -0.84 -1.44 1.84", "In 1.94 -1.45 -0.63", "In 1.42 1.31 1.69", "O -1.87 0.17 -2.09"]}, "Bader_charges_and_volumes_in_HSE06": "Se -0.82 e and 23.8 Å³", "elastic_dipole_eV": {"HSE06": [18.5, 21.8, 17.8, -4.5, 0.8, -3.1], "DD-r²SCAN": [19.6, 22.9, 18.8, -4.9, 1.0, -3.5], "r²SCAN": [18.2, 21.4, 17.4, -4.5, 1.0, -3.3]}, "relaxation_volume_Å3": {"HSE06": 18.1, "DD-r²SCAN": 17.6, "r²SCAN": 18.0}, "slopes_of_the_formation_energy": {"meV_per_%_of_biaxial_strain": {"(0 0 1)": {"HSE06": -228, "DD-r²SCAN": -235, "r²SCAN": -222}, "(0 1 0)": {"HSE06": -150, "DD-r²SCAN": -152, "r²SCAN": -142}, "(1 0 0)": {"HSE06": -216, "DD-r²SCAN": -220, "r²SCAN": -207}}, "meV_per_%_of_strain_under_uniaxial_stress": {"[1 1 0]": {"HSE06": -37, "DD-r²SCAN": -35, "r²SCAN": -32}, "[1 -1 0]": {"HSE06": -118, "DD-r²SCAN": -127, "r²SCAN": -119}, "[1 0 -1]": {"HSE06": -40, "DD-r²SCAN": -39, "r²SCAN": -35}, "[1 0 1]": {"HSE06": -61, "DD-r²SCAN": -66, "r²SCAN": -61}, "[0 1 -1]": {"HSE06": -133, "DD-r²SCAN": -140, "r²SCAN": -130}, "[0 1 1]": {"HSE06": -13, "DD-r²SCAN": -11, "r²SCAN": -11}}}}], "levels": [{"transition": "(+2/0)", "above_the_valence_band_eV": {"HSE06": 1.69, "DD-r²SCAN": 2.11, "r²SCAN": 0.94}, "growth_of_its_distance_from_the_valence_band_meV_per_GPa": {"HSE06": -1, "DD-r²SCAN": 0, "r²SCAN": -2}, "growth_of_its_distance_from_the_conduction_band_meV_per_GPa": {"HSE06": 38, "DD-r²SCAN": 36, "r²SCAN": 35}}], "agreement_of_the_methods": "Each of the defect's volumes and slopes has 3 methods. Of the 22 that aren't close to zero, they agree on every sign, and their range is a median 7% of the largest size.", "series_in_HSE06": {"hydrostatic_pressure": {"volume_change_%": [-1.5, 0.0, 1.5], "pressure_GPa": [2.66, 0.0, -2.47], "band_gap_eV": [2.734, 2.637, 2.543], "charge_+2": {"change_in_formation_energy_meV": [295, 0, -290], "the_same_at_the_conduction_band_meV": [488, 0, -479], "mean_distance_from_Se_to_its_1_nearest_O_Å": [1.808, 1.808, 1.808]}, "charge_0": {"change_in_formation_energy_meV": [293, 0, -287], "mean_distance_from_Se_to_its_4_nearest_In_Å": [2.481, 2.491, 2.5]}, "(+2/0)_above_the_valence_band_eV": [1.689, 1.69, 1.692]}, "biaxial_strain_on_(0 0 1)_unless_another_is_named": {"strain_%": [-2.0, -1.0, 0.0, 1.0, 2.0], "stress_GPa": [-5.54, -2.7, 0.0, 2.56, 4.99], "volume_change_per_unit_strain": 1.02, "band_gap_eV": [2.72, 2.685, 2.637, 2.558, 2.467], "rise_of_the_valence_top_beyond_its_mean_slope_meV": [38, 15, 0, 13, 33], "charge_+2": {"plane": ["(0 0 1)", "(0 0 1)", null, "(0 1 0)", "(0 1 0)"], "change_in_formation_energy_meV": [166, 81, 0, -260, -511], "the_same_at_the_conduction_band_meV": [331, 176, 0, -419, -852], "mean_distance_from_Se_to_its_1_nearest_O_Å": [1.804, 1.805, 1.808, 1.806, 1.804]}, "charge_0": {"plane": ["(0 1 0)", "(0 1 0)", null, "(0 0 1)", "(0 0 1)"], "change_in_formation_energy_meV": [298, 150, 0, -230, -461], "mean_distance_from_Se_to_its_4_nearest_In_Å": [2.483, 2.487, 2.491, 2.499, 2.508]}, "(+2/0)_above_the_valence_band_eV": [1.757, 1.725, 1.69, 1.706, 1.715]}, "uniaxial_stress_along_[1 1 0]_unless_another_is_named": {"strain_%": [-1.0, 0.0, 1.0], "stress_GPa": [-1.81, 0.0, 1.74], "volume_change_per_unit_strain": 0.35, "band_gap_eV": [2.654, 2.637, 2.612], "rise_of_the_valence_top_beyond_its_mean_slope_meV": [5, 0, 3], "charge_+2": {"direction": ["[1 1 0]", null, "[1 0 1]"], "change_in_formation_energy_meV": [-2, 0, -116], "the_same_at_the_conduction_band_meV": [31, 0, -166], "mean_distance_from_Se_to_its_1_nearest_O_Å": [1.807, 1.808, 1.804]}, "charge_0": {"direction": ["[0 1 1]", null, "[0 1 -1]"], "change_in_formation_energy_meV": [12, 0, -133], "mean_distance_from_Se_to_its_4_nearest_In_Å": [2.491, 2.491, 2.496]}, "(+2/0)_above_the_valence_band_eV": [1.697, 1.69, 1.682]}}, "run_times": ["HSE06 relaxation and search for lower states of the perfect supercell, in the DFT code (160 atoms): 33 s on one H200.", "HSE06 relaxation and search for lower states, in the DFT code, 2 runs (160 atoms): 40 to 43 s each on one H100.", "HSE06 relaxations and searches for lower states under strain of the perfect supercell, in the DFT code (160 atoms): 53 s on one H100.", "HSE06 relaxations and searches for lower states under strain of the perfect supercell, in the DFT code, 6 runs (160 atoms): 51 to 116 s each on one H200.", "HSE06 relaxations and searches for lower states under strain, in the DFT code, 2 runs (160 atoms): 264 to 270 s each on one H100.", "DD-r²SCAN relaxation and search for lower states of the perfect supercell, in the DFT code (160 atoms): 50 s on one H100.", "DD-r²SCAN relaxation and search for lower states, in the DFT code, 2 runs (160 atoms): 51 to 52 s each on one H100.", "r²SCAN relaxation and search for lower states of the perfect supercell, in the DFT code (160 atoms): 91 s on 16 vCPUs (AMD EPYC).", "r²SCAN relaxation and search for lower states, in the DFT code, 2 runs (160 atoms): 132 to 176 s each on 16 vCPUs (Intel Xeon)."]}